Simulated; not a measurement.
{"formula": "Ra2NBr", "space_group": "R-3m", "property": "band gap", "method": {"name": "HSE06, without phonons or spin–orbit coupling, but for the values that name the coupling", "program": "dft", "known_error": "In our tests on 150 semiconductors to which it gave 1 to 4 eV, HSE06 missed the measured gap by 0.3 eV on average, and was up to about 1 eV too narrow in ionic ones."}, "notes": ["The change that spin–orbit coupling makes to the gap is from HSE06 made self-consistent with it.", "In our tests on 16 gaps under 4 eV, HSE06 with the coupling was 0.2 eV narrower than measured on average, and it can be 1 eV narrower in an ionic crystal.", "Coordinates of k are in the reciprocal axes of the conventional cell.", "The remaining notes are on the crystal's structure and ground state.", "Nearly all the compounds of Ra from which the hull is built are copies of like elements' compounds, so a missing competing phase is likelier than usual."], "values": {"band_gap_eV": 1.54, "gap_type": "indirect", "valence_top_at": "zone-boundary point k = (0, 0.5, 1)", "conduction_bottom_at": "Γ", "least_direct_gap_eV": 1.83, "least_direct_gap_at": "zone-boundary point k = (0, 0.5, 1)", "band_gap_with_spin_orbit_eV": 1.47, "least_direct_gap_with_spin_orbit_eV": 1.76}, "structure": {"cell": {"a": 4.217, "c": 24.556}, "sites": [["Ra", "6c", 0, 0, 0.2712], ["N", "3a", 0, 0, 0], ["Br", "3b", 0, 0, 0.5]], "relaxed_in": "r²SCAN+rVV10", "starting_structure": "a guess, made by putting other elements into another crystal's structure, with its cell estimated from like compounds, by learned potentials and a fit to DFT's volumes"}, "ground_state": {"method": "r²SCAN+rVV10", "program": "dft", "energy_above_hull_meV_per_atom": 0, "band_gap_eV": 1.05, "band_gap_with_spin_orbit_eV": 0.99, "magnetic_order": "none"}, "run_times": {"this_property": ["HSE06 single point with band energies (4 atoms, 196 k-points, bands at 2 k-points): 27 s on 16 vCPUs (Intel Xeon).", "HSE06 single point (4 atoms, 32 k-points): 5 s on 16 vCPUs (Intel Xeon).", "HSE06+SOC single point (4 atoms, 32 k-points): 64 s on 16 vCPUs (AMD EPYC).", "Together these used 26 vCPU-minutes."]}}